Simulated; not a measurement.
{"kind": "a ferroelectric domain wall", "material": "ZrO₂", "phase": "the polar orthorhombic phase (Pca2₁), with its long axis a, its polar and spacer layers of oxygen stacked along b, and its polar axis c. Its non-polar parent is taken as the cubic fluorite", "condition": "a bulk crystal strained across its polar axis, by +2% in both directions, with c relaxed, as in a film", "wall": "180° wall on (100), with the tetragonal pattern kept and the polar layers shifted by half a cell", "domains": "B is A under the operation (a,−b,−c) about a cation's site of the cubic fluorite. The tetragonal pattern is the oxygen columns' alternating shift along a.", "route": "As the wall moves, each oxygen stays within its own tetrahedron of cations.", "method": "Plane-wave PAW DFT at 0 K, with no applied field and no zero-point energy, in the DFT code, whose builds are named with the runs below. The main method is r²SCAN+rVV10, on whose forces the structures were relaxed. The periodic cell has 120 sites and two walls, and is 54 Å long. The learned potential PET-MAD proposed some starts and steps.", "no_result": "On relaxing in r²SCAN+rVV10, the domains didn't keep their structure. The wall or the domains' own phase may be unstable, or the wall too thick for this cell.", "run_times": ["r²SCAN+rVV10 relaxation of the unit cell, with starts or steps proposed by the learned potential PET-MAD, and its Berry phases, 2 runs (12 atoms): 42 to 110 s each on 8 vCPUs (AMD EPYC).", "r²SCAN+rVV10 relaxations and elastic bands of a clean wall in the DFT code, with starts or steps proposed by the learned potential PET-MAD and a rough term for long-range fields (120 atoms): 443 s on 16 vCPUs (AMD EPYC).", "r²SCAN relaxation of the unit cell, with starts or steps proposed by the learned potential PET-MAD, and its Berry phases, 2 runs (12 atoms): 49 to 111 s each on 8 vCPUs (AMD EPYC).", "r²SCAN relaxations and elastic bands of a clean wall in the DFT code, with starts or steps proposed by the learned potential PET-MAD and a rough term for long-range fields (120 atoms): 575 s on 16 vCPUs (AMD EPYC).", "PBEsol relaxation of the unit cell, with starts or steps proposed by the learned potential PET-MAD, and its Berry phases, 2 runs (12 atoms): 51 to 57 s each on 8 vCPUs (AMD EPYC).", "PBEsol relaxations and elastic bands of a clean wall in the DFT code, with starts or steps proposed by the learned potential PET-MAD and a rough term for long-range fields (120 atoms): 228 s on 16 vCPUs (AMD EPYC)."]}